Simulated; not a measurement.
{"material": "Pnma YScO₃(001) on P6₃/m Si₃N₄(10-10)", "family": "junctions of semiconductors and insulators", "design": {"substrate": "Si3N4", "film": "YScO3", "fit": 1}, "method": "One abrupt interface between two stoichiometric slabs in vacuum, at 0 K, with the film strained to the substrate. Indices are on the axes of each space group's standard setting. Each crystal was relaxed beforehand in r²SCAN+rVV10 in VASP. The learned potential PET-MAD ranked its faces and endings, and with D3 chose the arrangement, and but for magnetic metals and some other magnets set the film's thinning and inner displacements and each slab's far face, which DFT holds as they are. r²SCAN+rVV10 in our DFT code (PAW, 480 eV, dipole correction) relaxed up to 6 Å on each side of the interface, and the same atoms of each slab alone, for up to three pairs of endings. The values are those of the pair with the highest work of separation less the cost of its two cuts, which is the potential's less what the bare slabs gain in DFT. Band edges are those of the unstrained bulk crystals in HSE06, plus any spin–orbit shift from r²SCAN in VASP, lined up by the atoms' potentials in each slab's middle, and followed to the interface along any field there.", "check_against_measurements": {"summary": "The valence offsets were compared with published measurements on 103 pairs, whatever face was measured, and the conduction offsets on 40, many of them derived from measured gaps. They were 0.91 and 0.93 eV off (root mean square). Half of the valence offsets were within 0.38 eV, but 19 missed by over 1 eV, and the worst by 3.9 eV. Sorted afterwards, those with a face that is said to be made neutral by a partly filled plane, or with a warning of a field, did no better than predicting no change, and those with a gap of over 6 eV were about 1.2 eV off. The work and the dipole are unchecked. About a fifth of the library was added after this comparison: most of its magnets, ordered alloys and semimetals, every crystal of over 24 atoms, and those with Pr, Nd or a noble gas.", "properties": {"valence offset": {"bar": "missed, with a mean error in a change of 0.92 eV, against a bar of 0.35 and 1.76 for predicting no change", "least_change_taken_as_resolved": "0.95 eV"}, "conduction offset": {"bar": "missed, with a mean error in a change of 0.70 eV, against a bar of 0.35 and 1.42 for predicting no change", "least_change_taken_as_resolved": "0.95 eV"}}}, "warnings": ["Nothing tests how far the two crystals would react in time, or whether this interface could be grown. Other faces, endings or oxygen contents can give very different values."], "caution": "Some of these results are doubtful; see the notes after them.", "substrate": {"formula": "Si3N4", "space_group": "P6_3/m", "lattice_lengths_A": [7.597, 7.597, 2.903], "face": "(10-10)", "cells_in_the_ending": 1, "outer_planes_before_relaxing": "Si, N₃ at 0.6 Å, Si at 1.1 Å, Si at 1.5 Å", "on_the_relaxed_bare_face": "each element's outermost atom lies at a depth of 0.0 Å for N and 0.1 Å for Si", "hse06_gap_eV": 5.79, "r2scan_rvv10_gap_without_spin_orbit_coupling_eV": 4.97, "spin_orbit_coupling_included": false, "bare_ionisation_energy_eV": 7.53, "bare_electron_affinity_eV": 1.74}, "film": {"formula": "YScO3", "space_group": "Pnma", "lattice_lengths_A": [5.715, 7.888, 5.417], "face": "(001)", "cells_in_the_ending": 1, "outer_planes_before_relaxing": "O₂, O at 0.3 Å, Y₂Sc₂ at 1.0 Å, O at 1.7 Å", "on_the_relaxed_bare_face": "each element's outermost atom lies at a depth of 0.0 Å for O, 0.5 Å for Y and 0.8 Å for Sc", "note": "The lattice lengths are the unstrained crystal's, and the bare levels the strained film's.", "hse06_gap_eV": 6.3, "r2scan_rvv10_gap_without_spin_orbit_coupling_eV": 5.03, "spin_orbit_coupling_included": true, "bare_ionisation_energy_eV": 6.59, "bare_electron_affinity_eV": 0.29}, "fit": "1 cell of YScO₃(001) on 2 of Si₃N₄(10-10), with [100] along [0001], in 44.1 Å² and 154 atoms; the film is strained by +1.6% and −3.7% in the plane and +0.9% along its normal", "values": {"valence_offset_eV": -1.76, "conduction_offset_eV": -1.24, "work_of_separation_J_per_m2": 2.19, "shortest_distance_across_A": 1.68, "interface_dipole_eV": -2.7, "alignment": "staggered (type II), with the lower conduction edge in YScO₃ and the higher valence edge in Si₃N₄"}, "standard_errors": {}, "definitions": {"valence_offset_eV": "The film's valence edge less the substrate's.", "conduction_offset_eV": "The film's conduction edge less the substrate's.", "work_of_separation_J_per_m2": "The energy to part the interface into two relaxed slabs, with the film still strained.", "shortest_distance_across_A": "The shortest distance between an atom of the substrate and one of the film.", "interface_dipole_eV": "How far joining raises the film's levels against the substrate's, from where a common vacuum level puts them."}, "search": ["the learned potential PET-MAD, with D3's dispersion, relaxed 32 placings, and has a work of separation of 2.25 J/m² for this one", "Si₃N₄ ends, before relaxing and in one cell of its face, in Si, N₃ at 0.6 Å, Si at 1.1 Å, Si at 1.5 Å", "YScO₃ ends, before relaxing and in one cell of its face, in O₂, O at 0.3 Å, Y₂Sc₂ at 1.0 Å, O at 1.7 Å"], "other_endings": [], "bonding": "shortest distance across 1.68 Å (O–Si, the film's atom first); contacts within 1.17 times their covalent radii and 0.7 Å of both atoms' shortest: O–Si 4.5 per nm² at 1.68 Å, Y–N 4.5 per nm² at 2.17–2.36 Å", "structure": {"cell_A": [[5.805, 0.0, 0.0], [0.0, 7.597, 0.0], [0.0, 0.0, 51.2]], "symbols": "Si N N N Si Si N N Si Si N N N Si Si N N N Si Si N N Si Si N N N Si Si N N N Si Si N N Si Si N N N Si Si N N N Si Si N N Si Si N N N Si Si N N N Si Si N N Si Si N N N Si Si N N N Si Si N N Si Si N N N Si O O O Y Sc Sc Y O O O O O O Y Sc Sc Y O O O O O O Y Sc Sc Y O O O O O O Y Sc Sc Y O O O O O O Y Sc Sc Y O O O O O O Y Sc Sc Y O O O O O O Y Sc Sc Y O O O", "substrate_atoms": 84, "positions_from_the_learned_potential_A": [[0.72, 7.37, 6.87], [2.18, 3.79, 6.69], [2.18, 6.57, 6.8], [0.73, 1.39, 6.99], [2.18, 2.33, 7.39], [2.18, 5.01, 7.76], [0.73, 5.27, 8.72], [2.18, 2.35, 9.15], [0.73, 2.41, 10.09], [0.72, 5.4, 10.45], [2.18, 6.23, 10.89], [0.73, 1.01, 11.11], [0.73, 3.8, 11.12], [2.18, 0.22, 11.6], [0.73, 3.58, 12.84], [2.18, 7.6, 13.32], [2.18, 2.78, 13.34], [0.73, 5.17, 13.54], [2.18, 6.0, 13.99], [2.18, 1.38, 14.36], [0.73, 1.41, 15.31], [2.18, 6.19, 15.71], [0.73, 6.22, 16.66], [0.73, 1.59, 17.03], [2.18, 2.43, 17.48], [0.73, 4.82, 17.68], [0.73, 0.0, 17.7], [2.18, 4.01, 18.18], [0.73, 7.38, 19.42], [2.18, 3.81, 19.89], [2.18, 6.58, 19.93], [0.72, 1.38, 20.06], [2.17, 2.2, 20.53], [2.18, 5.17, 20.96], [0.74, 5.19, 21.92], [2.15, 2.35, 22.24], [0.7, 2.39, 23.22], [0.75, 5.18, 23.68], [2.17, 6.06, 24.26], [0.65, 0.83, 23.99], [0.82, 3.63, 24.39], [2.13, 0.17, 24.55], [3.63, 7.37, 6.87], [5.08, 3.79, 6.69], [5.08, 6.57, 6.8], [3.63, 1.39, 6.99], [5.08, 2.33, 7.39], [5.08, 5.01, 7.76], [3.63, 5.27, 8.72], [5.08, 2.35, 9.15], [3.63, 2.41, 10.09], [3.63, 5.4, 10.45], [5.08, 6.23, 10.89], [3.63, 1.01, 11.11], [3.63, 3.8, 11.12], [5.08, 0.22, 11.6], [3.63, 3.58, 12.84], [5.08, 7.6, 13.32], [5.08, 2.78, 13.34], [3.63, 5.17, 13.54], [5.08, 6.0, 13.99], [5.08, 1.38, 14.36], [3.63, 1.41, 15.31], [5.08, 6.19, 15.71], [3.63, 6.22, 16.66], [3.63, 1.59, 17.03], [5.08, 2.43, 17.48], [3.63, 4.82, 17.68], [3.63, 0.0, 17.7], [5.08, 4.01, 18.18], [3.63, 7.38, 19.42], [5.08, 3.82, 19.89], [5.08, 6.58, 19.94], [3.63, 1.38, 20.08], [5.09, 2.22, 20.52], [5.08, 5.18, 20.97], [3.62, 5.22, 21.92], [5.09, 2.41, 22.23], [3.63, 2.35, 23.14], [3.63, 5.18, 23.67], [5.09, 5.98, 24.12], [3.62, 0.82, 23.99], [3.64, 3.6, 24.25], [5.04, 0.03, 24.54], [2.17, 5.11, 44.48], [2.17, 1.17, 44.49], [5.48, 3.14, 44.51], [3.19, 6.94, 43.73], [0.31, 1.31, 43.73], [0.31, 4.96, 43.73], [3.32, 3.14, 44.05], [5.45, 6.93, 43.74], [4.13, 4.6, 42.58], [4.12, 1.67, 42.58], [0.96, 4.71, 41.87], [0.96, 1.56, 41.87], [2.52, 6.93, 41.69], [5.36, 3.13, 41.05], [2.87, 1.26, 40.99], [2.87, 5.01, 40.99], [0.35, 6.93, 40.83], [3.18, 3.14, 40.25], [4.62, 5.56, 39.91], [4.62, 0.72, 39.91], [1.73, 5.51, 39.25], [1.73, 0.76, 39.25], [0.27, 3.14, 38.95], [3.21, 6.93, 38.3], [5.73, 1.24, 38.23], [5.73, 5.04, 38.23], [2.44, 3.14, 38.16], [5.39, 6.93, 37.52], [3.92, 4.56, 37.22], [3.92, 1.71, 37.22], [1.02, 4.56, 36.51], [1.02, 1.72, 36.52], [2.48, 6.93, 36.22], [5.35, 3.14, 35.57], [2.83, 1.24, 35.5], [2.83, 5.04, 35.5], [0.31, 6.93, 35.43], [3.17, 3.14, 34.79], [4.64, 5.51, 34.49], [4.64, 0.76, 34.49], [1.73, 5.51, 33.78], [1.73, 0.76, 33.78], [0.27, 3.14, 33.48], [3.21, 6.93, 32.84], [5.73, 1.24, 32.77], [5.73, 5.04, 32.77], [2.44, 3.14, 32.7], [5.39, 6.93, 32.05], [3.92, 4.56, 31.76], [3.92, 1.71, 31.76], [0.99, 4.58, 31.01], [1.02, 1.78, 31.09], [2.55, 6.91, 30.71], [5.35, 3.16, 30.06], [2.81, 1.3, 30.09], [2.77, 4.95, 29.99], [0.31, 6.89, 29.99], [3.23, 3.12, 29.37], [4.64, 5.49, 29.02], [4.62, 0.75, 28.86], [1.47, 5.62, 28.3], [1.57, 0.65, 28.63], [0.28, 3.15, 27.62], [3.13, 6.96, 27.6], [0.21, 1.2, 27.39], [5.52, 5.0, 27.27], [2.46, 3.38, 26.06], [4.99, 7.5, 26.21], [3.65, 5.01, 26.64], [2.08, 0.74, 26.13]], "relaxed_positions_A": [[0.72, 7.37, 6.87], [2.18, 3.79, 6.69], [2.18, 6.57, 6.8], [0.73, 1.39, 6.99], [2.18, 2.33, 7.39], [2.18, 5.01, 7.76], [0.73, 5.27, 8.72], [2.18, 2.35, 9.15], [0.73, 2.41, 10.09], [0.72, 5.4, 10.45], [2.18, 6.23, 10.89], [0.73, 1.01, 11.11], [0.73, 3.8, 11.12], [2.18, 0.22, 11.6], [0.73, 3.58, 12.84], [2.18, 7.6, 13.32], [2.18, 2.78, 13.34], [0.73, 5.17, 13.54], [2.18, 6.0, 13.99], [2.18, 1.38, 14.36], [0.73, 1.41, 15.31], [2.18, 6.19, 15.71], [0.73, 6.22, 16.66], [0.73, 1.59, 17.03], [2.18, 2.43, 17.48], [0.73, 4.82, 17.68], [0.73, 0.0, 17.7], [2.18, 4.01, 18.18], [0.73, 7.38, 19.42], [2.18, 3.81, 19.9], [2.18, 6.58, 19.94], [0.72, 1.39, 20.06], [2.17, 2.21, 20.53], [2.18, 5.18, 20.96], [0.74, 5.19, 21.94], [2.15, 2.36, 22.24], [0.71, 2.39, 23.22], [0.75, 5.16, 23.69], [2.18, 6.04, 24.28], [0.65, 0.81, 23.99], [0.82, 3.62, 24.41], [2.13, 0.16, 24.55], [3.63, 7.37, 6.87], [5.08, 3.79, 6.69], [5.08, 6.57, 6.8], [3.63, 1.39, 6.99], [5.08, 2.33, 7.39], [5.08, 5.01, 7.76], [3.63, 5.27, 8.72], [5.08, 2.35, 9.15], [3.63, 2.41, 10.09], [3.63, 5.4, 10.45], [5.08, 6.23, 10.89], [3.63, 1.01, 11.11], [3.63, 3.8, 11.12], [5.08, 0.22, 11.6], [3.63, 3.58, 12.84], [5.08, 7.6, 13.32], [5.08, 2.78, 13.34], [3.63, 5.17, 13.54], [5.08, 6.0, 13.99], [5.08, 1.38, 14.36], [3.63, 1.41, 15.31], [5.08, 6.19, 15.71], [3.63, 6.22, 16.66], [3.63, 1.59, 17.03], [5.08, 2.43, 17.48], [3.63, 4.82, 17.68], [3.63, 0.0, 17.7], [5.08, 4.01, 18.18], [3.63, 7.38, 19.42], [5.08, 3.82, 19.9], [5.08, 6.58, 19.95], [3.63, 1.38, 20.09], [5.08, 2.22, 20.52], [5.08, 5.18, 20.98], [3.62, 5.22, 21.94], [5.09, 2.41, 22.23], [3.63, 2.34, 23.14], [3.64, 5.17, 23.69], [5.1, 5.96, 24.15], [3.62, 0.8, 23.97], [3.65, 3.58, 24.27], [5.04, 0.02, 24.53], [2.15, 5.12, 44.46], [2.15, 1.17, 44.47], [5.46, 3.14, 44.49], [3.17, 6.95, 43.71], [0.29, 1.32, 43.71], [0.29, 4.97, 43.71], [3.3, 3.15, 44.03], [5.43, 6.94, 43.72], [4.1, 4.6, 42.56], [4.1, 1.68, 42.56], [0.94, 4.72, 41.84], [0.94, 1.57, 41.85], [2.49, 6.94, 41.67], [5.34, 3.14, 41.03], [2.85, 1.27, 40.97], [2.85, 5.02, 40.97], [0.33, 6.94, 40.81], [3.16, 3.14, 40.23], [4.6, 5.57, 39.89], [4.6, 0.72, 39.89], [1.71, 5.52, 39.23], [1.71, 0.76, 39.23], [0.25, 3.14, 38.93], [3.19, 6.94, 38.28], [5.71, 1.24, 38.21], [5.71, 5.04, 38.21], [2.42, 3.14, 38.14], [5.37, 6.94, 37.5], [3.9, 4.57, 37.2], [3.9, 1.72, 37.2], [1.0, 4.57, 36.49], [1.0, 1.72, 36.49], [2.46, 6.94, 36.2], [5.33, 3.14, 35.55], [2.81, 1.24, 35.48], [2.81, 5.04, 35.48], [0.29, 6.94, 35.41], [3.15, 3.14, 34.77], [4.62, 5.52, 34.47], [4.61, 0.76, 34.47], [1.71, 5.52, 33.76], [1.71, 0.76, 33.76], [0.25, 3.14, 33.46], [3.19, 6.94, 32.82], [5.71, 1.24, 32.75], [5.71, 5.04, 32.75], [2.42, 3.14, 32.68], [5.37, 6.94, 32.03], [3.9, 4.57, 31.74], [3.9, 1.72, 31.74], [0.97, 4.59, 31.0], [1.01, 1.79, 31.07], [2.54, 6.91, 30.7], [5.34, 3.17, 30.01], [2.8, 1.31, 30.07], [2.76, 4.96, 29.97], [0.3, 6.89, 29.97], [3.2, 3.13, 29.33], [4.63, 5.5, 29.0], [4.63, 0.77, 28.85], [1.45, 5.63, 28.28], [1.57, 0.65, 28.62], [0.24, 3.15, 27.64], [3.14, 6.96, 27.59], [0.22, 1.21, 27.37], [5.52, 5.01, 27.23], [2.47, 3.38, 26.08], [4.97, 7.53, 26.2], [3.65, 5.01, 26.65], [2.08, 0.74, 26.12]], "largest_force_eV_per_A": 0.03}, "notes_on_the_results": {"warnings": ["Alone, the slab of Si₃N₄ has states deep in its gap, as a face that isn't fully reconstructed does. Its bare levels, the dipole and the work may therefore be far from a real surface's, and so may the line-up where the crystals hardly bond.", "The joined cell has rearranged, moving an atom of O in YScO₃ by 2.1 Å, and another search could end elsewhere."]}, "run_times": ["structure search with the learned potential PET-MAD and D3 (154 atoms): 535 s on 16 vCPUs (AMD EPYC).", "r²SCAN+rVV10 potentials and edges of a bulk crystal in our DFT code, 2 runs (14 to 20 atoms): 7 to 13 s each on 16 vCPUs (AMD EPYC).", "HSE06 band edges of a bulk crystal in our DFT code (14 atoms): 12 s on 16 vCPUs (AMD EPYC).", "HSE06 band edges of a bulk crystal in our DFT code (20 atoms): 14 s on 60 vCPUs (AMD EPYC).", "r²SCAN+rVV10 relaxation of a slab in our DFT code, 3 runs (70 to 154 atoms): 39 to 336 s each on 16 vCPUs (AMD EPYC).", "r²SCAN+rVV10 single point of a slab in our DFT code, 3 runs (70 to 154 atoms): 27 to 127 s each on 16 vCPUs (AMD EPYC)."]}